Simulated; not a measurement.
{"title": "Ordered monolayers of R–PO(OH)₂ (R = 12,12,12-trifluorododecyl) on bare anatase TiO₂(101)", "method": "Plane-wave PAW DFT in VASP 6.6.1, at 0 K with no vibrations. rev-vdW-DF2 relaxed the structures, and r²SCAN+rVV10, optB88-vdW and BEEF-vdW are single points on those. The three vdW-DFs use VASP's recommended PAW datasets at 500 eV, and r²SCAN+rVV10 harder ones at 600 eV. The single points have real-space projectors, a dipole correction and on a metal a finer mesh of k-points than the relaxations. Smearing is Gaussian, of 0.15 eV on a metal and otherwise 0.03, and energies are extrapolated to none. At each density, rigid molecules with extended chains were packed from random starts, the learned potential PET-MAD-S with D3 relaxed and varied the best of those, and DFT relaxed the lowest few. The free molecule is the lowest of up to four conformers, with its chain extended. A second search on the potential began from the lowest arrangements of the heads and their protons that it had found with ethyl tails.", "known_errors": "This kind of calculation missed our marks against measured monolayers, each of which was compared at its measured density, or else at the one with the lowest energy per molecule. For 33 layers the change of work function was off by 0.5 to 0.6 eV (69 to 87%, by the functional), mostly too negative, which is about as poor as guessing one value. Only 8 of those were measured from a clean face, and there rev-vdW-DF2 was off by 0.4 eV (56%). The tilts of 22 were off by 23° (109%), mostly too large. The thicknesses of 13 were off by 18%, and the densities of 18 by 19%, both mostly too small. The energies are unchecked. A second, harder search of 55 random layers found a packing over 0.1 eV lower for 3 of them, by up to 0.3 eV (16%). It moved their changes of work function, which depend strongly on the packing, by about 0.14 eV (12%) on average, and by up to 1.6 eV. Finer k-points moved 16 layers' energies by at most 0.02 eV (0.3% on average). The layer is a perfect crystal with at most three molecules in its cell, on a flat face. So small a cell can space the heads unevenly, which overstates a layer's crowding. A real layer has disordered chains, domains and pinholes, and may rebuild the face, as thiolates do on Cu, Ag and Au by binding adatoms. The search started from the stated form of the head, with acidic protons free to move, so another form may be lower. No barrier to forming the layer, or to its falling apart, was calculated. The energies leave out the entropy that a gas loses on binding, and any solvent, so they don't by themselves say which density forms. ", "face": {"name": "bare anatase TiO₂(101)", "made": "The slab was cut from the bulk crystal, with 4 corrugated layers, of which the lowest is held. Its back is bare and relaxed. It keeps the lattice constants of r²SCAN+rVV10, and was relaxed again in each layer's own cell."}, "molecule": {"formula": "C₁₂H₂₄F₃O₃P", "smiles": "OP(=O)(O)CCCCCCCCCCCC(F)(F)F", "R": "12,12,12-trifluorododecyl"}, "equation": "R–PO(OH)₂ → RPO₃H* + H*", "notation": "* marks what is on the face, and a negative energy is downhill from the clean face and the gas. The H* is on one of the face's anions. A tilt is from the face's normal, and the thickness runs from the clean face's highest atom to each molecule's highest, both other than H, and is averaged over the cell's molecules. The change of work function is that of the vacuum level over the face, against that under the slab. It leaves out band bending.", "layers": [{"molecules_per_nm²": 3.88, "area_per_molecule_Å²": 25.8, "molecules_in_the_cell": 3, "k_points": "2×3", "energy_of_the_equation_per_molecule_eV": {"rev-vdW-DF2": -3.01, "r²SCAN+rVV10": -3.23, "optB88-vdW": -3.61, "BEEF-vdW": -2.35}, "energy_per_area_in_rev-vdW-DF2_eV_per_nm²": -11.7, "change_of_work_function_eV": {"rev-vdW-DF2": -0.43, "r²SCAN+rVV10": -0.39, "optB88-vdW": -0.43, "BEEF-vdW": -0.35}, "tilt_of_each_tail_degrees": [46, 46, 46], "thickness_Å": 14.5, "gauche_bonds_within_the_cell's_tails": 0, "each_molecule's_bonds_to_the_face_Å": ["O–Ti 2.00", "O–Ti 2.00", "O–Ti 2.01, O–Ti 2.34"], "packings_relaxed_with_the_potential": 480, "DFT's_other_packings_above_it_eV_per_molecule": [0.01, 0.1], "notes_on_the_results": {"doubts": ["Protons moved as it relaxed. In each cell the molecules have given 2 to the face, where by the equation they give 3. The values are of the relaxed structure."]}}, {"molecules_per_nm²": 3.45, "area_per_molecule_Å²": 29.0, "molecules_in_the_cell": 2, "k_points": "2×3", "energy_of_the_equation_per_molecule_eV": {"rev-vdW-DF2": -3.07, "r²SCAN+rVV10": -3.33, "optB88-vdW": -3.67, "BEEF-vdW": -2.42}, "energy_per_area_in_rev-vdW-DF2_eV_per_nm²": -10.6, "change_of_work_function_eV": {"rev-vdW-DF2": -0.02, "r²SCAN+rVV10": 0.03, "optB88-vdW": -0.01, "BEEF-vdW": 0.06}, "tilt_of_each_tail_degrees": [53, 53], "thickness_Å": 13.2, "gauche_bonds_within_the_cell's_tails": 0, "each_molecule's_bonds_to_the_face_Å": ["O–Ti 1.94", "O–Ti 2.02, O–Ti 2.05"], "packings_relaxed_with_the_potential": 480, "DFT's_other_packings_above_it_eV_per_molecule": [0.04, 0.06]}, {"molecules_per_nm²": 2.58, "area_per_molecule_Å²": 38.7, "molecules_in_the_cell": 1, "k_points": "3×3", "energy_of_the_equation_per_molecule_eV": {"rev-vdW-DF2": -3.18, "r²SCAN+rVV10": -3.48, "optB88-vdW": -3.77, "BEEF-vdW": -2.55}, "energy_per_area_in_rev-vdW-DF2_eV_per_nm²": -8.2, "change_of_work_function_eV": {"rev-vdW-DF2": -1.13, "r²SCAN+rVV10": -1.11, "optB88-vdW": -1.13, "BEEF-vdW": -1.07}, "tilt_of_each_tail_degrees": [63], "thickness_Å": 10.5, "gauche_bonds_within_the_cell's_tails": 0, "each_molecule's_bonds_to_the_face_Å": ["O–Ti 2.01, O–Ti 2.02"], "packings_relaxed_with_the_potential": 236, "DFT's_other_packings_above_it_eV_per_molecule": [0.0, 0.17]}], "between_the_densities": {"molecules_per_nm²_with_the_lowest_energy_per_molecule": {"rev-vdW-DF2": 2.58, "r²SCAN+rVV10": 2.58, "optB88-vdW": 2.58, "BEEF-vdW": 2.58}, "one_density_is_within_0.05_eV_of_the_lowest_in_every_method": true, "energy_of_each_added_molecule_eV": {"from 2.58 to 3.45 per nm²": {"rev-vdW-DF2": -2.8, "r²SCAN+rVV10": -2.9, "optB88-vdW": -3.4, "BEEF-vdW": -2.0}, "from 3.45 to 3.88 per nm²": {"rev-vdW-DF2": -2.6, "r²SCAN+rVV10": -2.5, "optB88-vdW": -3.1, "BEEF-vdW": -1.9}}, "note": "An added molecule's energy is a small difference between two layers, which magnifies their errors several times."}, "structure_of_one_layer": {"molecules_per_nm²": 3.88, "cell_Å": [[-9.438, -5.124, 0.0], [5.663, -5.124, 0.0], [0.0, 0.0, 48.0]], "atoms_Å": ["O -1.89 -3.60 1.00 held", "Ti -1.89 -2.00 1.88 held", "O -5.66 -6.62 1.66 held", "O 3.77 -5.16 2.40 held", "Ti -1.89 -4.78 2.41 held", "O -1.89 -2.95 3.38 held", "O -5.66 -5.21 4.49", "Ti 1.89 -3.47 5.32", "O -5.67 -8.17 5.39", "O -7.55 -6.68 5.99", "Ti -5.67 -6.31 6.09", "O 1.90 -4.49 6.89", "O -5.67 -6.69 8.06", "Ti 1.89 -4.89 8.80", "O 3.77 -4.48 8.94", "O 1.88 -3.02 9.57", "Ti -5.67 -7.75 9.70", "O -5.69 -5.92 10.43", "O -5.63 -8.09 11.63", "Ti -5.65 -6.25 12.40", "O -7.56 -5.82 12.48", "O 1.90 -4.35 12.89", "Ti 3.75 -3.92 13.32", "O -5.65 -7.29 13.98", "O -5.66 -3.60 1.00 held", "Ti -0.00 -7.13 1.88 held", "O -0.00 -1.50 1.66 held", "O -0.00 -5.16 2.40 held", "Ti -5.66 -4.78 2.41 held", "O -0.00 -8.08 3.38 held", "O -0.00 -0.09 4.48", "Ti -1.88 -3.47 5.32", "O 0.00 -3.05 5.40", "O -1.89 -1.56 5.99", "Ti 0.00 -1.18 6.06", "O -1.89 -4.50 6.89", "O 0.01 -1.56 8.04", "Ti -1.88 -4.89 8.81", "O 0.01 -4.49 8.92", "O -1.88 -3.01 9.50", "Ti 0.00 -2.61 9.62", "O 0.00 -0.80 10.43", "O -0.08 -2.98 11.57", "Ti -0.05 -1.11 12.40", "O 3.77 -5.88 12.50", "O -1.83 -4.45 13.23", "Ti 0.05 -3.92 13.14", "O 0.05 -2.24 13.94", "O -3.78 -8.72 1.00 held", "Ti -3.78 -7.13 1.88 held", "O 1.89 -6.62 1.66 held", "O -3.78 -5.16 2.40 held", "Ti -3.78 -9.90 2.41 held", "O -3.78 -8.08 3.38 held", "O 1.89 -5.21 4.48", "Ti -5.66 -3.48 5.32", "O -3.77 -3.06 5.40", "O -0.00 -6.68 5.98", "Ti 1.89 -6.32 6.08", "O -5.66 -4.49 6.90", "O 1.88 -6.70 8.04", "Ti -5.67 -4.90 8.84", "O -3.77 -4.51 8.94", "O 0.00 -8.15 9.58", "Ti -3.77 -2.66 9.67", "O 1.89 -5.95 10.40", "O -3.71 -3.01 11.61", "Ti 1.91 -6.24 12.28", "O 0.02 -5.88 12.45", "O -5.66 -4.40 13.18", "Ti -3.77 -4.06 13.26", "O -3.83 -2.23 13.92", "O 1.89 -3.60 1.00 held", "Ti 1.89 -2.00 1.88 held", "O -1.89 -6.62 1.66 held", "O -7.55 -5.16 2.40 held", "Ti 1.89 -4.78 2.41 held", "O 1.89 -2.95 3.38 held", "O -1.89 -5.22 4.48", "Ti -3.78 -8.59 5.33", "O -1.89 -8.18 5.39", "O -3.78 -6.68 6.00", "Ti -1.88 -6.32 6.07", "O -3.78 -9.61 6.89", "O -1.88 -6.70 8.05", "Ti -3.78 -9.99 8.84", "O -7.55 -4.48 8.93", "O -3.78 -8.13 9.55", "Ti -1.89 -7.76 9.67", "O -1.86 -5.92 10.42", "O -1.92 -8.10 11.65", "Ti -1.83 -6.21 12.33", "O -3.76 -5.84 12.42", "O -3.82 -9.54 13.23", "Ti -7.56 -4.01 13.25", "O -1.87 -7.30 13.97", "O -7.59 -4.53 15.18", "P -7.59 -5.56 16.30", "O -8.82 -6.52 16.25", "O -6.24 -6.37 16.32", "C -7.69 -4.76 17.90", "C -9.09 -4.23 18.27", "C -9.06 -3.45 19.59", "C -10.43 -2.97 20.06", "C -10.36 -2.16 21.36", "C -11.73 -1.68 21.86", "C -11.65 -0.82 23.12", "C -13.01 -0.34 23.63", "C -12.92 0.51 24.90", "C -14.28 0.99 25.41", "C -14.15 1.76 26.73", "C -15.47 2.18 27.31", "F -15.32 2.92 28.45", "F -16.20 2.97 26.43", "F -16.27 1.12 27.63", "H -2.46 -2.48 16.36", "H -6.96 -3.94 17.88", "H -7.34 -5.48 18.66", "H -9.47 -3.58 17.45", "H -9.79 -5.08 18.34", "H -8.60 -4.09 20.37", "H -8.39 -2.58 19.47", "H -11.09 -3.85 20.21", "H -10.90 -2.36 19.27", "H -9.71 -1.28 21.20", "H -9.87 -2.76 22.15", "H -12.23 -1.11 21.06", "H -12.38 -2.56 22.05", "H -11.00 0.05 22.93", "H -11.14 -1.40 23.93", "H -13.66 -1.22 23.82", "H -13.51 0.24 22.83", "H -12.27 1.38 24.71", "H -12.42 -0.08 25.69", "H -14.75 1.64 24.65", "H -14.95 0.12 25.55", "H -13.54 2.67 26.60", "H -13.65 1.14 27.49", "O -3.69 -4.64 15.17", "P -2.60 -4.69 16.26", "O -1.49 -5.74 16.04", "O -1.86 -3.30 16.35", "C -3.40 -4.97 17.86", "C -4.09 -3.70 18.37", "C -4.69 -3.80 19.77", "C -5.32 -2.46 20.16", "C -5.94 -2.43 21.56", "C -6.58 -1.09 21.89", "C -7.19 -1.05 23.29", "C -7.85 0.28 23.65", "C -8.45 0.27 25.05", "C -9.14 1.58 25.44", "C -9.70 1.51 26.86", "C -10.29 2.82 27.33", "F -10.91 2.71 28.54", "F -9.35 3.80 27.45", "F -11.24 3.30 26.45", "H -1.75 -6.85 14.86", "H -2.61 -5.30 18.55", "H -4.12 -5.81 17.74", "H -3.36 -2.88 18.37", "H -4.87 -3.39 17.65", "H -5.44 -4.61 19.82", "H -3.90 -4.06 20.50", "H -6.10 -2.20 19.42", "H -4.56 -1.67 20.08", "H -5.15 -2.66 22.31", "H -6.69 -3.24 21.65", "H -5.83 -0.29 21.80", "H -7.37 -0.87 21.14", "H -6.41 -1.28 24.04", "H -7.94 -1.86 23.38", "H -8.65 0.50 22.91", "H -7.11 1.09 23.57", "H -7.65 0.05 25.79", "H -9.18 -0.56 25.13", "H -8.42 2.41 25.36", "H -9.96 1.79 24.73", "H -8.91 1.24 27.58", "H -10.49 0.75 26.94", "O 2.05 -6.52 16.30", "P 2.06 -5.02 16.03", "O 3.22 -4.54 15.16", "O 0.67 -4.68 15.27", "C 2.08 -4.15 17.61", "C 0.70 -4.06 18.27", "C 0.74 -3.26 19.58", "C -0.65 -2.82 20.04", "C -0.61 -1.97 21.30", "C -1.98 -1.46 21.74", "C -1.92 -0.60 23.00", "C -3.27 -0.10 23.50", "C -3.14 0.76 24.75", "C -4.49 1.25 25.30", "C -4.30 2.06 26.59", "C -5.59 2.50 27.22", "F -5.38 3.32 28.29", "F -6.39 3.20 26.34", "F -6.34 1.44 27.66", "H -5.94 -6.74 15.39", "H 2.49 -3.15 17.42", "H 2.80 -4.71 18.23", "H 0.02 -3.54 17.58", "H 0.29 -5.06 18.45", "H 1.24 -3.85 20.38", "H 1.37 -2.36 19.43", "H -1.29 -3.71 20.20", "H -1.12 -2.25 19.22", "H 0.06 -1.10 21.14", "H -0.15 -2.55 22.13", "H -2.44 -0.88 20.92", "H -2.66 -2.32 21.92", "H -1.25 0.27 22.81", "H -1.43 -1.18 23.81", "H -3.93 -0.96 23.70", "H -3.77 0.48 22.69", "H -2.50 1.63 24.54", "H -2.63 0.18 25.54", "H -5.00 1.86 24.54", "H -5.14 0.38 25.51", "H -3.70 2.97 26.39", "H -3.75 1.47 27.34", "H -0.20 -5.16 15.67", "H 0.34 -1.76 15.31", "H -3.83 -1.96 14.90"]}, "run_times": ["rev-vdW-DF2 relaxation of a molecule in VASP, with the learned potential PET-MAD-S choosing the steps, 4 runs (43 atoms): 434 to 1,027 s each on 32 vCPUs (AMD EPYC).", "single points of a molecule in VASP, in rev-vdW-DF2, optB88-vdW, BEEF-vdW (43 atoms): 532 s on 32 vCPUs (AMD EPYC).", "single points of a molecule in VASP, in r²SCAN+rVV10 (43 atoms): 418 s on 32 vCPUs (AMD EPYC).", "search over packings with the learned potential PET-MAD-S and D3, 20 runs (98 to 225 atoms): 902 to 4,432 s each on 32 vCPUs (AMD EPYC, Intel Xeon).", "rev-vdW-DF2 relaxation in VASP, with the learned potential PET-MAD-S choosing the steps, 15 runs (72 to 225 atoms): 538 to 3,992 s each on 32 vCPUs (AMD EPYC, Intel Xeon).", "single points in VASP, in rev-vdW-DF2, optB88-vdW, BEEF-vdW, 5 runs (72 to 225 atoms): 559 to 3,746 s each on 32 vCPUs (AMD EPYC).", "single points in VASP, in r²SCAN+rVV10, 6 runs (48 to 225 atoms): 847 to 5,708 s each on 32 vCPUs (AMD EPYC, Intel Xeon).", "single points in VASP, in rev-vdW-DF2, with spin, 3 runs (91 to 225 atoms): 731 to 3,690 s each on 32 vCPUs (AMD EPYC).", "search over packings with the learned potential PET-MAD-S and D3, 10 runs (61 to 91 atoms): 234 to 879 s each on 16 vCPUs (AMD EPYC, Intel Xeon).", "rev-vdW-DF2 relaxation in VASP, with the learned potential PET-MAD-S choosing the steps, 2 runs (48 atoms): 1,499 to 5,595 s each on 16 vCPUs (AMD EPYC).", "single points in VASP, in rev-vdW-DF2, optB88-vdW, BEEF-vdW (48 atoms): 981 s on 16 vCPUs (AMD EPYC)."]}